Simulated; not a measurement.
{"formula": "V3SiC", "space_group": "Pnma", "property": "Bader charges", "method": {"name": "r²SCAN, with Bader's analysis of the density", "program": "our DFT code", "known_error": "In our tests on over 100 crystals, our DFT code's and VASP's mean charges of an element differed by 0.01 e in the median, and by about 0.3 e at most, in perchlorates, where our DFT code's match a calculation with all the electrons."}, "notes": ["Sites are numbered by element in the order of the structure's list, and are given only where an element's atoms differ by 0.05 e or more.", "A Bader charge is not an oxidation state: in a salt it's usually smaller, and in an alloy it also counts how the atoms share the space.", "Our own script averages the atoms' charges, and gives any maximum of the density on a bond between two like atoms of a non-metal or metalloid to those atoms.", "Electrons between the atoms, as in an electride, count as an atom's unless the density has a maximum there."], "structure": {"cell": {"a": 6.778, "b": 3.014, "c": 11.146}, "sites": [["V", "4c", 0.0246, 0.25, 0.1057], ["V", "4c", 0.161, 0.25, 0.5042], ["V", "4c", 0.2982, 0.25, 0.7906], ["Si", "4c", 0.4171, 0.25, 0.1742], ["C", "4c", 0.1567, 0.25, 0.945]], "relaxed_in": "r²SCAN", "starting_structure": "a guess, made by putting other elements into another crystal's structure, and relaxing or resizing it with learned potentials"}, "values": {"mean_charges_e": {"V": 1.04, "Si": -1.35, "C": -1.77}, "charges_of_unlike_sites_e": {"V1": 1.17, "V2": 0.99, "V3": 0.94}, "mean_basin_volumes_Å3": {"V": 9.7, "Si": 17.3, "C": 10.4}}, "ground_state": {"method": "r²SCAN", "program": "our DFT code", "energy_above_hull_meV_per_atom": 0, "magnetic_order": "none"}, "run_times": {"this_property": ["Our DFT code, r²SCAN single point with Bader charges (20 atoms, 384 k-points): 24 s on 16 vCPUs (AMD EPYC)."]}}